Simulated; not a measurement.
{"material": "amorphous Si₅₀La₃₀Ta₂₀ oxide", "family": "silicate, aluminate and oxynitride glasses", "design": {"Al": 0, "Mg": 0, "Sr": 0, "La": 30, "Y": 0, "Sc": 0, "Ta": 20, "Ti": 0, "nitrogen": 0}, "nominal_atomic_percent": {"Si": 16.95, "La": 10.17, "Ta": 6.78, "O": 66.1}, "method": "One small cell of this glass, which a learned potential quenched from the melt. r²SCAN in the DFT code relaxed the atoms without spin, in a cell whose volume the potential had set, and HSE06 was run on the result. A gap lies between a cell's highest filled and lowest empty levels at Γ, so tail and defect states count. The formation energy is from the elements' crystals and O₂ and N₂ molecules, with no correction. The quench is many orders of magnitude faster than any real melt's, and the glass has no hydrogen or pores, so a deposited film may be denser or lighter. This composition may crystallise or unmix when it is really melted.", "check_against_measurements": "None of these values has been checked against measurements.", "atoms_in_the_cell": {"La": 8, "O": 53, "Si": 13, "Ta": 6}, "shows_crystalline_order": false, "formation_energy_ev_per_atom": -3.168, "r2scan_gap_ev": 4.178, "hse06_gap_ev": 5.318, "relaxation": {"converged": true, "steps": 11, "energy_change_ev": -0.267, "largest_force_left_ev_per_angstrom": 0.044}, "structure_from_the_learned_potential": {"cubic_cell_side_angstrom": 10.577, "positions_angstrom": {"La": [[1.803, 5.978, 3.095], [10.182, 0.254, 4.25], [10.185, 3.673, 6.816], [6.095, 10.551, 3.318], [7.929, 2.653, 0.628], [2.795, 8.802, 5.588], [8.052, 7.306, 1.703], [4.542, 1.771, 6.636]], "O": [[2.364, 8.399, 1.87], [3.839, 1.306, 2.164], [5.538, 7.546, 7.138], [3.487, 4.466, 10.501], [3.894, 3.258, 8.098], [9.561, 8.4, 5.745], [7.456, 6.193, 8.515], [4.292, 6.571, 1.647], [1.064, 3.925, 4.428], [1.15, 7.071, 5.006], [1.717, 6.683, 0.489], [9.904, 1.442, 0.78], [3.095, 7.712, 9.222], [1.461, 9.651, 3.88], [9.831, 5.845, 6.439], [1.425, 1.515, 3.142], [1.076, 10.499, 6.281], [1.094, 2.238, 7.582], [0.32, 8.455, 10.17], [8.09, 1.738, 3.107], [5.518, 8.486, 0.021], [6.496, 0.396, 1.114], [3.224, 9.956, 0.338], [4.893, 5.546, 8.561], [7.962, 6.707, 4.466], [2.694, 0.242, 8.322], [6.041, 8.064, 2.888], [0.906, 7.735, 7.454], [8.662, 3.781, 8.862], [2.157, 5.315, 8.449], [5.874, 5.545, 3.578], [7.008, 9.035, 5.551], [8.345, 9.097, 0.225], [3.897, 9.839, 3.575], [10.407, 7.304, 2.133], [9.037, 1.991, 5.543], [6.911, 9.511, 8.159], [3.204, 2.312, 4.928], [8.149, 5.306, 0.386], [10.059, 5.987, 9.23], [6.376, 5.302, 6.247], [2.861, 3.744, 2.635], [6.376, 1.814, 5.057], [0.103, 0.122, 8.792], [5.699, 3.181, 1.115], [4.807, 9.953, 6.449], [5.069, 0.504, 9.328], [0.512, 9.882, 1.473], [3.014, 1.884, 10.376], [3.755, 7.017, 4.149], [8.137, 0.724, 9.685], [8.472, 9.168, 3.485], [7.848, 4.063, 4.487]], "Si": [[3.589, 4.606, 8.879], [0.799, 8.198, 1.177], [1.187, 0.652, 7.698], [0.044, 7.186, 6.155], [8.239, 8.29, 4.815], [6.99, 5.399, 4.75], [6.061, 9.054, 6.893], [6.079, 6.107, 7.654], [3.495, 0.501, 9.729], [8.566, 5.312, 9.375], [7.802, 2.416, 4.555], [4.983, 6.87, 3.127], [2.131, 2.844, 3.873]], "Ta": [[6.648, 10.06, 10.049], [3.89, 2.991, 1.129], [3.707, 7.941, 0.362], [1.189, 6.839, 9.147], [9.811, 10.428, 10.429], [2.492, 10.452, 2.474]]}}, "structure_relaxed_by_dft": {"cubic_cell_side_angstrom": 10.577, "positions_angstrom": {"La": [[1.716, 5.933, 3.139], [10.165, 0.305, 4.145], [10.095, 3.622, 6.869], [6.048, 0.057, 3.253], [7.944, 2.6, 0.626], [2.729, 8.799, 5.591], [8.012, 7.323, 1.694], [4.525, 1.78, 6.6]], "O": [[2.366, 8.418, 1.819], [3.933, 1.265, 2.203], [5.58, 7.519, 7.043], [3.637, 4.414, 10.521], [3.983, 3.25, 8.113], [9.533, 8.393, 5.761], [7.46, 6.198, 8.526], [4.292, 6.581, 1.619], [1.012, 3.88, 4.359], [1.106, 7.052, 5.033], [1.642, 6.644, 0.511], [9.897, 1.38, 0.813], [3.067, 7.714, 9.252], [1.443, 9.653, 3.859], [9.781, 5.814, 6.438], [1.471, 1.511, 3.065], [1.13, 10.525, 6.307], [1.154, 2.297, 7.545], [0.331, 8.433, 10.142], [8.109, 1.746, 3.095], [5.542, 8.514, 0.005], [6.53, 0.456, 1.061], [3.279, 9.985, 0.338], [4.9, 5.581, 8.549], [7.901, 6.736, 4.492], [2.759, 0.315, 8.341], [5.984, 8.091, 2.904], [0.876, 7.685, 7.481], [8.585, 3.759, 8.902], [2.196, 5.271, 8.538], [5.811, 5.573, 3.618], [7.0, 9.105, 5.528], [8.339, 9.088, 0.207], [3.877, 9.791, 3.591], [10.377, 7.308, 2.122], [9.012, 2.004, 5.512], [6.856, 9.506, 8.135], [3.165, 2.293, 4.938], [8.141, 5.325, 0.406], [10.053, 5.914, 9.234], [6.407, 5.235, 6.275], [2.915, 3.752, 2.674], [6.357, 1.854, 5.015], [0.21, 0.207, 8.851], [5.746, 3.169, 1.296], [4.759, 9.932, 6.422], [5.122, 0.542, 9.334], [0.448, 9.837, 1.465], [3.059, 1.903, 10.444], [3.669, 7.003, 4.119], [8.179, 0.717, 9.616], [8.469, 9.176, 3.483], [7.827, 4.087, 4.428]], "Si": [[3.656, 4.575, 8.909], [0.792, 8.165, 1.148], [1.26, 0.719, 7.71], [10.563, 7.16, 6.189], [8.215, 8.311, 4.822], [6.956, 5.406, 4.755], [6.034, 9.06, 6.849], [6.103, 6.108, 7.641], [3.558, 0.559, 9.743], [8.526, 5.288, 9.403], [7.787, 2.439, 4.527], [4.925, 6.887, 3.119], [2.127, 2.828, 3.857]], "Ta": [[6.71, 10.094, 10.005], [3.958, 2.987, 1.211], [3.754, 7.98, 0.346], [1.172, 6.761, 9.175], [9.857, 10.41, 10.42], [2.535, 10.428, 2.477]]}}, "run_times": ["a learned potential's quench at 7 K/ps in LAMMPS, 4 melts to a run, 4 runs (401 atoms): 3,290 to 3,663 s each on 4 vCPUs (AMD EPYC).", "a learned potential's quench of 6 small cells in LAMMPS (80 atoms): 187 s on 4 vCPUs (AMD EPYC).", "r²SCAN relaxation, 6 runs (80 to 83 atoms): 44 to 101 s each on 16 vCPUs (AMD EPYC).", "r²SCAN single point, 6 runs (80 to 83 atoms): 10 to 14 s each on 16 vCPUs (AMD EPYC, Intel Xeon).", "HSE06 single point, 6 runs (80 to 83 atoms): 16 to 25 s each on 16 vCPUs (AMD EPYC, Intel Xeon)."]}